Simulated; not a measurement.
{"property": "how strain changes a point defect's energies", "host": "zinc-blende AlAs", "formula": "AlAs", "defect": "Be on a site of Al paired with Si on a site of Al", "symbol": "Be_Al–Si_Al", "method": "Plane-wave PAW DFT, in a supercell of 256 sites with one k-point away from Γ, Gaussian smearing of 0.01 eV and no symmetry, at 0 K and without vibrations, dispersion or spin–orbit coupling. Each charge starts from its own lowest site, structure and spin, which a search of many sites, rebonded shapes and random moves had found in r²SCAN and HSE06, without strain and with an older build. HSE06 relaxed the atoms to 0.005 eV/Å without strain, and to 0.01 at each strain of the series. DD-r²SCAN and r²SCAN each moved the atoms again, without strain. Each method has its own lattice and elastic constants, and its cutoff's middle is 390 eV in HSE06, 450 eV in DD-r²SCAN and 450 eV in r²SCAN. DD-r²SCAN is a dielectric-dependent global hybrid on r²SCAN, whose 12.1% of exact exchange is the inverse of r²SCAN's optical permittivity. G₀W₀ gives only the slope of the host's gap, on r²SCAN's orbitals and lattice and among 6×6×6 k-points. Each relaxed cell was searched for lower electronic states. A strained one starts from the unstrained structure and magnetic order, so another form may come lower under strain. Dipoles come from the stress less the perfect supercell's, averaged over the defect's own symmetry.", "known_error": "Against measurements, and as a share of their mean size, HSE06 missed the volumes of 12 dopants in Si, Ge, GaAs and diamond by 20% on average, the pressure shifts of 16 levels in Si, Ge, GaAs and InP by 19%, and the traceless dipoles of 6 defects in Si and diamond by 26%, with every clear sign right. Most of those levels' shifts are largely the band's own. No other host was checked, and so no oxide or nitride.", "definitions": "Strain and stress are positive in tension. The conventional cell's a lies along x and its b in the plane of x and y, and tensors are listed as xx, yy, zz, yz, xz and xy. The elastic dipole is minus the formation energy's slope in the strain, with the atoms' chemical potentials fixed. The relaxation volume is that energy's slope in the pressure, where 1 Å³ is 6.24 meV/GPa. It's the crystal's change of volume at a fixed number of sites. An atom's listed neighbours are only its nearest, and may leave out bonds that are over about a tenth longer. Under biaxial strain the crystal is a film on the named plane with a free face, and under uniaxial stress a bar along the named direction with free sides, both by linear elasticity. Slopes are for the printed orientation under each equivalent plane or direction. The series takes at each sign the one that lowers the energy most, as if the defect could turn.", "notes": [], "host_crystal": {"space_group": "F-43m", "a_b_c_Å": {"HSE06": [5.683, 5.683, 5.683], "DD-r²SCAN": [5.668, 5.668, 5.668], "r²SCAN": [5.679, 5.679, 5.679]}, "volume_per_atom_Å3": {"HSE06": 22.94, "DD-r²SCAN": 22.76, "r²SCAN": 22.89}, "bulk_modulus_GPa": {"HSE06": 76, "DD-r²SCAN": 78, "r²SCAN": 76}, "elastic_constants_in_HSE06_GPa": {"C11": 116, "C12": 55, "C44": 57}, "band_gap_eV": {"HSE06": 2.09, "DD-r²SCAN": 2.34, "r²SCAN": 1.81}, "gap_under_pressure_meV_per_GPa": {"HSE06": -21.4, "DD-r²SCAN": -18.2, "r²SCAN": -19.6, "G₀W₀": -13.2}}, "states": [{"charge": 0, "net_spin_μB": 0, "structure_in_HSE06": {"point_group_within_0.04_Å": "m", "in_words": "One Si has 4 As at 2.39 to 2.40 Å, and lies on a site of Al, which in the perfect crystal has 4 neighbours at a mean 2.46 Å. One Be has 4 As at 2.29 to 2.35 Å, and lies on a site of Al, which in the perfect crystal has 4 neighbours at a mean 2.46 Å.", "nearest_atoms_Å": ["Si 0.03 1.40 -1.40", "Be -0.03 -1.40 1.40", "As -1.32 -2.74 0.08", "As -1.32 -0.08 2.74", "As 1.33 -2.71 2.71", "As 1.30 -0.03 0.03", "As -1.37 2.80 -0.05", "As -1.37 0.05 -2.80", "As 1.39 2.80 -2.80"]}, "Bader_charges_and_volumes_in_HSE06": "Si +1.20 e and 14.6 Å³; Be +1.55 e and 3.0 Å³; the perfect host's Al +2.07 e and 7.4 Å³; the perfect host's As -2.07 e and 38.5 Å³", "elastic_dipole_eV": {"HSE06": [-7.5, -7.7, -7.7, 0.0, 0.0, 0.0], "DD-r²SCAN": [-7.4, -7.6, -7.6, 0.0, 0.0, 0.0], "r²SCAN": [-7.2, -7.3, -7.3, 0.0, 0.0, 0.0]}, "relaxation_volume_Å3": {"HSE06": -16.2, "DD-r²SCAN": -15.4, "r²SCAN": -15.4}, "slopes_of_the_formation_energy": {"meV_per_%_of_biaxial_strain": {"(0 0 1), (0 1 0)": {"HSE06": 79, "DD-r²SCAN": 78, "r²SCAN": 76}, "(1 0 0)": {"HSE06": 82, "DD-r²SCAN": 80, "r²SCAN": 78}}, "meV_per_%_of_strain_under_uniaxial_stress": {"[1 1 0], [1 -1 0], [1 0 -1], [1 0 1]": {"HSE06": 39, "DD-r²SCAN": 38, "r²SCAN": 37}, "[0 1 1], [0 1 -1]": {"HSE06": 40, "DD-r²SCAN": 40, "r²SCAN": 38}}}}], "agreement_of_the_methods": "Each of the defect's volumes and slopes has 3 methods. Of the 5 that aren't close to zero, they agree on every sign, and their range is a median 4% of the largest size.", "series_in_HSE06": {"hydrostatic_pressure": {"volume_change_%": [-1.5, 0.0, 1.5], "pressure_GPa": [1.17, 0.0, -1.1], "band_gap_eV": [2.066, 2.091, 2.114], "charge_0": {"change_in_formation_energy_meV": [-118, 0, 112], "mean_distance_from_Si_to_its_4_nearest_As_Å": [2.385, 2.397, 2.408], "mean_distance_from_Be_to_its_4_nearest_As_Å": [2.29, 2.306, 2.322]}}, "biaxial_strain_on_(0 0 1)_unless_another_is_named": {"strain_%": [-2.0, -1.0, 0.0, 1.0, 2.0], "stress_GPa": [-2.53, -1.23, 0.0, 1.15, 2.24], "volume_change_per_unit_strain": 1.05, "band_gap_eV": [1.918, 2.006, 2.091, 1.98, 1.877], "charge_0": {"plane": ["(1 0 0)", "(1 0 0)", null, "(0 0 1)", "(0 0 1)"], "change_in_formation_energy_meV": [-167, -83, 0, 79, 156], "mean_distance_from_Si_to_its_4_nearest_As_Å": [2.381, 2.389, 2.397, 2.404, 2.412], "mean_distance_from_Be_to_its_4_nearest_As_Å": [2.283, 2.294, 2.306, 2.317, 2.328]}}, "uniaxial_stress_along_[1 1 0]_unless_another_is_named": {"strain_%": [-1.0, 0.0, 1.0], "stress_GPa": [-1.19, 0.0, 1.14], "volume_change_per_unit_strain": 0.51, "band_gap_eV": [2.005, 2.091, 2.03], "charge_0": {"direction": ["[0 1 -1]", null, "[1 1 0]"], "change_in_formation_energy_meV": [-41, 0, 38], "mean_distance_from_Si_to_its_4_nearest_As_Å": [2.393, 2.397, 2.4], "mean_distance_from_Be_to_its_4_nearest_As_Å": [2.3, 2.306, 2.312]}}}, "run_times": ["HSE06 relaxation and search for lower states of the perfect supercell, in the DFT code (256 atoms): 62 s on one H200.", "HSE06 relaxation and search for lower states, in the DFT code (256 atoms): 85 s on one H100.", "HSE06 relaxations and searches for lower states under strain of the perfect supercell, in the DFT code, 3 runs (256 atoms): 112 to 215 s each on one H200.", "HSE06 relaxations and searches for lower states under strain of the perfect supercell, in the DFT code, 2 runs (256 atoms): 128 to 234 s each on one H100.", "HSE06 relaxations and searches for lower states under strain, in the DFT code (256 atoms): 487 s on one H100.", "DD-r²SCAN relaxation and search for lower states of the perfect supercell, in the DFT code (256 atoms): 93 s on one H100.", "DD-r²SCAN relaxation and search for lower states, in the DFT code (256 atoms): 91 s on one H100.", "r²SCAN relaxation and search for lower states of the perfect supercell, in the DFT code (256 atoms): 180 s on 32 vCPUs (AMD EPYC).", "r²SCAN relaxation and search for lower states, in the DFT code (256 atoms): 313 s on 32 vCPUs (AMD EPYC 9755)."]}